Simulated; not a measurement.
{"formula": "Ca2N2At", "space_group": "C2/c", "property": "magnetic ground state among collinear orders", "method": {"name": "r²SCAN", "program": "dft", "known_error": "On insulators without a U in our tests, it told rightly whether a magnet has a net moment or is an antiferromagnet in 124 of 135, missed measured ordered moments by 0.4 μB on average, and gave an order to 9 of 22 that really have none."}, "notes": ["The moments are spins alone, and a site's is that within a sphere whose radius is about 0.4 of its atom's shortest bond.", "The values leave out spin–orbit coupling.", "Nearly all the compounds of At from which the hull is built are copies of like elements' compounds, so a missing competing phase is likelier than usual.", "Spin–orbit coupling, left out unless a result names it, is strong in At. In our r²SCAN tests it raised four astatides' formation energies by 0.2 eV per At atom, lowered KAtF₄'s by as much, and narrowed the astatides' gaps by up to 0.9 eV."], "caution": "Some of these results are doubtful; see the notes after them.", "structure": {"cell": {"a": 15.089, "b": 4.27, "c": 6.712, "beta": 100.91}, "sites": [["Ca", "8f", 0.1662, 0.2248, 0.1677], ["N", "8f", 0.2277, 0.3738, 0.5248], ["At", "4e", 0, 0.7479, 0.25]], "relaxed_in": "r²SCAN", "starting_structure": "a guess, made by putting other elements into another crystal's structure, with its cell estimated from like compounds, by learned potentials and a fit to DFT's volumes"}, "values": {"magnetic_order": "antiferromagnetic", "kind_of_order_is_decided_in_this_method": true, "net_moment_μB_per_formula_unit": 0.0, "site_moments_μB": {"N": [0.13, -0.13]}, "list_of_orders": [{"order": "the ground state's order", "energy_meV_per_magnetic_atom": -11.9}, {"order": "parallel spins", "energy_meV_per_magnetic_atom": 0}, {"order": "no moments", "energy_meV_per_magnetic_atom": 1.5}]}, "ground_state": {"method": "r²SCAN", "program": "dft", "energy_above_hull_meV_per_atom": 29}, "notes_on_the_results": {"notes": ["By their coarse meshes of k-points, the list's energies can be several meV off.", "Spins are parallel out to 1.33 Å, and opposed in all of the N–N pairs at 3.31 Å and in half at 3.52 Å.", "This is the lowest state found from seven collinear starts. The list's distances and energies, per N, are from rougher runs with fewer k-points, on the structure relaxed from parallel spins. With the two compared states relaxed and with the full k-points, this state lies 18.5 meV per N below parallel spins.", "In its magnetic order, a distortion shifts atoms by up to 0.01 Å, which is averaged out in the structure that is given.", "In r²SCAN, a gap as narrow as this crystal's is often half the real one, or less."]}}